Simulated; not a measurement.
{"material": "amorphous Si₆₉Sr₁₉Sc₁₂ oxynitride with 18% N", "family": "silicate, aluminate and oxynitride glasses", "design": {"Al": 0, "Mg": 0, "Sr": 19, "La": 0, "Y": 0, "Sc": 12, "Ta": 0, "Ti": 0, "nitrogen": 18}, "nominal_atomic_percent": {"Si": 26.48, "Sr": 7.29, "Sc": 4.61, "O": 50.53, "N": 11.09}, "method": "One small cell of this glass, which a learned potential quenched from the melt. r²SCAN in the DFT code relaxed the atoms without spin, in a cell whose volume the potential had set, and HSE06 was run on the result. A gap lies between a cell's highest filled and lowest empty levels at Γ, so tail and defect states count. The formation energy is from the elements' crystals and O₂ and N₂ molecules, with no correction. The quench is many orders of magnitude faster than any real melt's, and the glass has no hydrogen or pores, so a deposited film may be denser or lighter. This composition may crystallise, unmix or lose nitrogen when it is really melted.", "check_against_measurements": "None of these values has been checked against measurements.", "atoms_in_the_cell": {"N": 8, "O": 40, "Sc": 4, "Si": 20, "Sr": 6}, "shows_crystalline_order": false, "formation_energy_ev_per_atom": -2.754, "r2scan_gap_ev": 3.792, "hse06_gap_ev": 4.763, "relaxation": {"converged": true, "steps": 10, "energy_change_ev": -0.138, "largest_force_left_ev_per_angstrom": 0.053}, "structure_from_the_learned_potential": {"cubic_cell_side_angstrom": 10.302, "positions_angstrom": {"N": [[8.475, 5.668, 1.268], [5.933, 6.437, 1.957], [5.07, 7.399, 7.129], [0.851, 9.963, 5.996], [2.337, 10.233, 9.598], [2.27, 1.669, 4.693], [1.972, 9.407, 3.393], [0.913, 5.492, 0.368]], "O": [[7.616, 0.33, 3.348], [10.278, 3.96, 2.557], [6.947, 3.618, 2.509], [8.572, 3.222, 0.312], [1.204, 4.655, 4.793], [3.724, 5.742, 0.549], [1.442, 7.43, 5.302], [9.836, 5.164, 6.579], [7.709, 8.479, 1.918], [4.544, 2.98, 7.102], [0.114, 2.547, 6.01], [5.756, 6.675, 9.485], [1.969, 1.525, 7.467], [4.538, 6.713, 4.473], [8.67, 0.133, 6.8], [8.072, 1.386, 8.952], [0.307, 1.815, 9.629], [2.084, 1.725, 2.072], [6.055, 0.018, 1.037], [8.729, 0.635, 1.018], [0.052, 8.834, 8.474], [6.104, 4.362, 0.243], [6.009, 8.83, 4.872], [9.905, 8.665, 3.502], [3.539, 9.015, 5.566], [7.986, 6.756, 3.819], [9.169, 8.031, 6.135], [7.134, 2.343, 6.694], [0.284, 6.579, 2.744], [3.999, 5.101, 8.358], [2.983, 2.71, 9.331], [3.777, 3.987, 2.919], [2.35, 7.479, 1.822], [1.915, 4.112, 7.311], [6.052, 0.183, 7.594], [2.169, 7.562, 9.533], [6.038, 3.861, 5.066], [0.438, 8.77, 0.861], [6.422, 4.904, 7.523], [4.196, 0.617, 3.122]], "Sc": [[1.907, 3.421, 3.295], [10.104, 6.518, 4.825], [8.084, 8.811, 4.349], [5.264, 5.031, 3.581]], "Si": [[9.061, 1.734, 10.161], [5.338, 5.817, 0.521], [2.256, 6.47, 0.518], [3.319, 3.678, 8.012], [6.04, 3.594, 6.637], [7.533, 4.187, 1.121], [10.2, 5.345, 1.695], [2.564, 0.729, 3.269], [5.297, 6.043, 7.999], [9.871, 9.283, 6.913], [0.874, 8.288, 2.441], [1.93, 8.926, 5.074], [1.291, 1.323, 6.005], [0.71, 4.113, 6.215], [1.844, 1.442, 9.108], [4.85, 7.873, 5.571], [1.263, 8.964, 9.733], [7.442, 0.94, 7.562], [7.569, 6.836, 2.227], [7.476, 10.151, 1.77]], "Sr": [[4.895, 0.886, 5.427], [9.705, 6.169, 8.8], [4.553, 2.206, 1.259], [8.432, 2.602, 4.107], [4.502, 8.544, 2.615], [4.687, 9.111, 8.97]]}}, "structure_relaxed_by_dft": {"cubic_cell_side_angstrom": 10.302, "positions_angstrom": {"N": [[8.475, 5.656, 1.272], [5.934, 6.424, 1.969], [5.02, 7.43, 7.156], [0.849, 9.982, 5.982], [2.352, 10.236, 9.644], [2.312, 1.662, 4.688], [1.952, 9.415, 3.378], [0.942, 5.421, 0.432]], "O": [[7.562, 0.293, 3.34], [10.217, 3.953, 2.611], [6.95, 3.604, 2.505], [8.544, 3.191, 0.323], [1.275, 4.667, 4.767], [3.729, 5.811, 0.539], [1.461, 7.433, 5.309], [9.894, 5.179, 6.564], [7.727, 8.457, 1.922], [4.554, 2.968, 7.133], [0.148, 2.566, 5.994], [5.763, 6.677, 9.482], [1.963, 1.495, 7.478], [4.53, 6.673, 4.505], [8.658, 0.154, 6.786], [8.05, 1.318, 8.993], [0.296, 1.794, 9.63], [2.098, 1.764, 2.079], [6.078, 10.274, 0.975], [8.739, 0.638, 1.055], [0.039, 8.921, 8.482], [6.093, 4.356, 0.247], [5.991, 8.803, 4.884], [9.885, 8.663, 3.54], [3.528, 9.019, 5.526], [7.963, 6.727, 3.825], [9.179, 8.035, 6.17], [7.18, 2.389, 6.744], [0.266, 6.588, 2.739], [3.99, 5.099, 8.387], [2.966, 2.707, 9.341], [3.809, 3.995, 2.865], [2.315, 7.5, 1.811], [1.939, 4.091, 7.295], [6.055, 0.215, 7.564], [2.03, 7.536, 9.527], [5.992, 3.768, 5.048], [0.4, 8.812, 0.878], [6.374, 4.931, 7.464], [4.184, 0.59, 3.078]], "Sc": [[1.934, 3.456, 3.246], [10.125, 6.558, 4.815], [8.056, 8.776, 4.35], [5.27, 5.024, 3.6]], "Si": [[9.059, 1.712, 10.179], [5.344, 5.822, 0.521], [2.231, 6.471, 0.531], [3.327, 3.674, 8.026], [6.034, 3.582, 6.63], [7.528, 4.184, 1.119], [10.181, 5.32, 1.725], [2.559, 0.734, 3.247], [5.271, 6.063, 7.998], [9.87, 9.315, 6.905], [0.839, 8.3, 2.444], [1.917, 8.938, 5.056], [1.311, 1.339, 5.993], [0.752, 4.128, 6.176], [1.841, 1.434, 9.117], [4.822, 7.859, 5.58], [1.235, 8.997, 9.757], [7.45, 0.96, 7.564], [7.572, 6.824, 2.228], [7.477, 10.118, 1.759]], "Sr": [[4.901, 0.873, 5.36], [9.945, 6.248, 8.739], [4.566, 2.193, 1.279], [8.451, 2.594, 4.053], [4.463, 8.515, 2.651], [4.784, 9.161, 9.01]]}}, "run_times": ["a learned potential's quench at 7 K/ps in LAMMPS, 4 melts to a run, 4 runs (399 to 401 atoms): 2,908 to 3,974 s each on 4 vCPUs (AMD EPYC).", "a learned potential's quench of 6 small cells in LAMMPS (81 atoms): 212 s on 4 vCPUs (AMD EPYC).", "r²SCAN relaxation, 6 runs (78 to 83 atoms): 62 to 84 s each on 16 vCPUs (Intel Xeon).", "r²SCAN single point, 6 runs (78 to 83 atoms): 12 to 14 s each on 16 vCPUs (Intel Xeon).", "HSE06 single point, 6 runs (78 to 83 atoms): 17 to 30 s each on 16 vCPUs (Intel Xeon)."]}